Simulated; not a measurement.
{"material": "amorphous Sb₁₃Ge₉S₅₅.₄Te₂₂.₆", "family": "chalcogenide glasses", "design": {"Ge": 9, "As": 0, "Sb": 13, "Si": 0, "Ga": 0, "chalcogens": {"S": 71, "Te": 29}}, "nominal_atomic_percent": {"Sb": 13, "Ge": 9, "S": 55.38, "Te": 22.62}, "method": "One small cell of this glass. Two learned potentials were used, both NEPs fitted to r²SCAN-D3. The second is the first, fitted further with 1,739 structures of Sb with S, Se or Te. The second quenched this cell from the melt, at the density of its own larger glasses. The first's quench, which is also among the runs, only gave the glass's own record its density. r²SCAN-D3 in the DFT code relaxed the atoms without spin, with the volume held, and HSE06 was run on the result. A gap lies between a cell's highest filled and lowest empty levels at Γ. The gap without tail states leaves about four orbitals per hundred atoms out of each band. The formation energy is from the elements' crystals, with no correction. The quench is many orders of magnitude faster than any real melt's, and the glass has no hydrogen or pores, so a deposited film may be denser or lighter. This composition may crystallise or unmix when it is really melted. The potentials' structures are approximate, which can leave the gaps a little too narrow, and the second's haven't been compared with measurements.", "check_against_measurements": "None of these values has been checked against measurements.", "atoms_in_the_cell": {"Ge": 7, "S": 42, "Sb": 10, "Te": 17}, "shows_crystalline_order": false, "formation_energy_ev_per_atom": -0.093, "r2scan_gap_ev": null, "r2scan_gap_without_tail_states_ev": 1.701, "hse06_gap_ev": null, "hse06_gap_without_tail_states_ev": 2.188, "relaxation": {"converged": true, "largest_force_left_ev_per_angstrom": 0.05}, "structure_from_the_learned_potential": {"cubic_cell_side_angstrom": 13.165, "positions_angstrom": {"Ge": [[4.986, 8.584, 4.277], [7.063, 9.862, 10.966], [8.266, 4.707, 10.525], [6.653, 1.264, 3.476], [3.829, 10.758, 11.605], [8.001, 7.619, 8.556], [7.499, 3.368, 0.876]], "S": [[3.92, 7.877, 2.466], [4.684, 7.171, 5.898], [10.206, 7.659, 8.768], [11.367, 7.498, 5.225], [7.838, 2.84, 4.521], [6.285, 4.895, 1.923], [3.292, 2.799, 11.155], [4.419, 11.897, 9.767], [2.178, 2.072, 6.406], [12.486, 12.91, 10.665], [12.872, 2.475, 12.739], [3.975, 10.521, 4.971], [1.678, 10.175, 11.64], [5.187, 8.991, 11.848], [9.697, 3.602, 1.278], [3.699, 4.694, 10.567], [8.439, 3.567, 8.6], [12.462, 7.612, 11.546], [3.76, 11.51, 3.177], [8.887, 8.775, 11.813], [10.255, 4.959, 11.462], [7.226, 12.482, 4.335], [4.303, 12.288, 13.148], [7.541, 11.942, 11.652], [2.892, 9.457, 8.058], [7.128, 8.978, 3.773], [9.541, 11.015, 1.986], [1.959, 10.911, 2.361], [7.144, 9.695, 8.72], [12.432, 12.423, 1.278], [6.978, 1.193, 1.245], [6.877, 6.401, 10.049], [4.602, 2.071, 3.79], [0.226, 4.303, 5.099], [0.327, 3.138, 1.416], [3.374, 0.955, 7.601], [8.076, 7.568, 0.092], [3.62, 2.793, 0.014], [9.223, 0.378, 7.336], [0.763, 7.425, 1.389], [6.961, 3.479, 11.872], [7.926, 6.747, 6.508]], "Sb": [[7.078, 11.015, 2.326], [0.728, 0.179, 12.698], [5.786, 4.22, 4.273], [5.577, 0.277, 11.313], [1.732, 8.598, 3.337], [9.724, 1.603, 9.436], [1.75, 7.696, 11.504], [10.264, 5.988, 6.883], [10.141, 12.874, 0.507], [12.094, 8.851, 0.47]], "Te": [[2.745, 4.916, 8.146], [10.842, 11.207, 11.191], [1.474, 7.458, 8.541], [12.117, 2.613, 8.37], [6.911, 12.924, 7.758], [5.537, 2.205, 7.804], [10.319, 1.749, 2.683], [10.054, 7.092, 1.493], [1.381, 0.629, 4.567], [2.208, 4.567, 0.86], [12.277, 10.118, 7.616], [11.981, 0.48, 5.552], [1.51, 11.442, 7.874], [11.49, 10.941, 5.059], [2.414, 5.644, 5.251], [12.138, 4.938, 9.876], [11.953, 5.733, 3.683]]}}, "structure_relaxed_by_dft": {"cubic_cell_side_angstrom": 13.165, "positions_angstrom": {"Ge": [[5.307, 8.779, 4.455], [7.078, 9.818, 10.899], [8.38, 4.461, 10.25], [6.493, 1.525, 3.312], [3.865, 10.639, 11.743], [8.062, 7.434, 8.525], [7.631, 3.381, 0.624]], "S": [[4.342, 8.155, 2.518], [4.862, 7.39, 6.021], [10.211, 7.275, 9.032], [11.834, 7.424, 5.584], [7.461, 3.254, 4.321], [6.249, 5.002, 1.253], [2.902, 2.748, 11.201], [4.208, 11.727, 9.816], [2.11, 2.056, 6.103], [12.408, 12.619, 10.896], [12.787, 2.484, 12.859], [4.1, 10.658, 5.047], [1.771, 9.96, 11.879], [5.261, 8.897, 11.836], [9.763, 3.701, 1.173], [3.811, 4.332, 10.465], [8.418, 3.44, 8.273], [12.652, 7.392, 11.914], [4.011, 11.663, 3.249], [8.767, 8.61, 11.829], [10.45, 4.211, 11.155], [6.882, 12.759, 4.261], [4.338, 12.276, 13.15], [7.576, 11.894, 11.492], [2.484, 9.221, 7.786], [7.433, 9.333, 3.992], [9.731, 11.319, 2.313], [2.224, 11.048, 2.343], [7.236, 9.525, 8.692], [12.618, 12.431, 1.428], [7.068, 1.266, 1.136], [6.946, 6.159, 9.999], [4.41, 2.302, 3.273], [0.417, 4.335, 4.595], [0.267, 3.182, 1.498], [2.991, 1.443, 7.914], [8.073, 8.498, 0.631], [3.397, 2.563, 0.031], [8.82, 0.331, 6.951], [1.023, 7.47, 1.637], [7.23, 3.08, 11.587], [8.089, 6.715, 6.441]], "Sb": [[7.257, 11.166, 2.334], [0.696, 0.198, 12.739], [5.473, 4.525, 3.568], [5.509, 0.137, 11.217], [2.152, 8.768, 3.42], [9.67, 1.409, 8.99], [1.863, 7.497, 12.354], [10.416, 5.895, 6.964], [10.34, 0.119, 0.946], [12.12, 9.204, 0.424]], "Te": [[2.535, 5.266, 7.787], [10.795, 10.836, 11.534], [1.247, 7.422, 8.879], [12.15, 2.166, 7.851], [6.633, 13.041, 7.821], [5.24, 2.331, 7.96], [10.378, 2.094, 2.974], [10.08, 7.511, 1.542], [1.454, 0.269, 4.665], [2.288, 4.495, 1.046], [11.735, 10.468, 7.881], [11.835, 0.281, 5.208], [1.153, 11.168, 8.342], [11.386, 10.707, 5.154], [2.389, 5.765, 5.052], [12.261, 4.453, 9.592], [11.724, 5.719, 3.887]]}}, "notes_on_the_results": {"why_null": "Values of r2scan_gap_ev and hse06_gap_ev that aren't known to be sound are left out."}, "run_times": ["the first learned potential's quench at 0.5 K/ps in LAMMPS, 4 melts to a run, 4 runs (399 to 401 atoms): 4,825 to 6,165 s each on 4 vCPUs (AMD EPYC, Intel Xeon).", "the second learned potential's quench at 0.5 K/ps in LAMMPS, 16 melts to a run: 5,559 s on 16 vCPUs (AMD EPYC).", "the second learned potential's quench of small cells in LAMMPS, 6 cells to a run: 138 s on 8 vCPUs (AMD EPYC).", "r²SCAN-D3 relaxation of the atoms in the DFT code, 6 cells to a run: 612 s on 16 vCPUs (Intel Xeon).", "HSE06 single point, 6 cells to a run: 339 s on 16 vCPUs (Intel Xeon).", "r²SCAN-D3 single point, 6 cells to a run: 95 s on 16 vCPUs (Intel Xeon)."]}